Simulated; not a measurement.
{"formula": "Fr2KCmF6", "space_group": "I4/m", "property": "magnetic ground state among collinear orders", "method": {"name": "r²SCAN", "program": "dft", "known_error": "On compounds of Ce, Yb and the actinides in our tests, it told rightly whether a magnet has a net moment or is an antiferromagnet in 29 of 41, and gave moments to 30 of 43 that have no magnetic order."}, "notes": ["The moments are spins alone, and a site's is that within a sphere whose radius is about 0.4 of its atom's shortest bond.", "The values with spin–orbit coupling rest on a further run, with no atom moved and the spins started along c. All the others leave it out.", "Nearly all the compounds of Cm and Fr from which the hull is built are copies of like elements' compounds, so a missing competing phase is likelier than usual.", "The gap of a halide in r²SCAN is typically 25 to 35% too narrow, by our tests.", "With spin–orbit coupling a gap in r²SCAN is usually too narrow, so it needn't be nearer the real one than the gap without."], "caution": "Some of these results are doubtful; see the notes after them.", "values": {"magnetic_order": "ferromagnetic", "kind_of_order_is_decided_in_this_method": false, "net_moment_μB_per_formula_unit": 7.0, "magnetisation_T": 0.36, "site_moments_μB": {"Cm": 6.35}, "with_spin_orbit": {"sizes_of_spin_moments_μB": {"Cm": 6.18}, "net_spin_moment_μB_per_formula_unit": 6.83}, "without_it_on_the_same_k_points": {"sizes_of_spin_moments_μB": {"Cm": 6.35}, "net_spin_moment_μB_per_formula_unit": 7.0}}, "structure": {"cell": {"a": 6.806, "c": 9.736}, "sites": [["Fr", "4d", 0, 0.5, 0.25], ["K", "2a", 0, 0, 0], ["Cm", "2b", 0, 0, 0.5], ["F", "4e", 0, 0, 0.2664], ["F", "8h", 0.2318, 0.3013, 0]], "relaxed_in": "r²SCAN", "starting_structure": "a guess, made by putting other elements into another crystal's structure, with its cell estimated from like compounds, by learned potentials and a fit to DFT's volumes"}, "ground_state": {"method": "r²SCAN", "program": "dft", "energy_above_hull_meV_per_atom": 0}, "notes_on_the_results": {"notes": ["The lowest orders that were compared lie within 1 meV per magnetic atom of each other, so in this method the crystal would order only below about 10 K, if at all, unless other pairs of spins couple more strongly.", "The crystal's relaxation began in space group P-1 with 10 atoms in the primitive cell, and ended within 0.03 Å of the higher symmetry of space group I4/m.", "The magnetic order is undecided, since the lowest states are too close to rank with confidence. One of them has opposed spins and no net moment, and the values are for another.", "This is the lowest state found from four collinear starts. With the two compared states relaxed and with the full k-points, the best other state, in which the share of Cm–Cm pairs that are opposed is all at 6.81 Å and half at 6.85 Å, lies within 0.1 meV per Cm of it. The gap depends on the order: in r²SCAN and on the same k-points, another state, with opposed spins and no net moment, has a gap that is 0.06 eV wider."]}}